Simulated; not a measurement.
{"material": "P2₁/c Pd₇Se₂(001) on I-42d CuAlS₂(110)", "family": "metals on semiconductors and insulators", "design": {"substrate": "CuAlS2", "film": "Pd7Se2", "fit": 1}, "method": "One abrupt interface between two stoichiometric slabs in vacuum, at 0 K, with the film strained to the substrate. Indices are on the axes of each space group's standard setting. Each crystal was relaxed beforehand in r²SCAN+rVV10 in VASP. The learned potential PET-MAD ranked its faces and endings, and with D3 chose the arrangement, and but for magnetic metals and some other magnets set the film's thinning and inner displacements and each slab's far face, which DFT holds as they are. r²SCAN+rVV10 in our DFT code (PAW, 480 eV, dipole correction) relaxed up to 6 Å on each side of the interface, and the same atoms of each slab alone, for up to three pairs of endings. The values are those of the pair with the highest work of separation less the cost of its two cuts, which is the potential's less what the bare slabs gain in DFT. Band edges are those of the unstrained bulk crystals in HSE06, plus any spin–orbit shift from r²SCAN in VASP, lined up by the atoms' potentials in each slab's middle, and followed to the interface along any field there.", "check_against_measurements": {"summary": "The barriers were compared with published measurements on 249 pairs, whatever face was measured and with a pair's two barriers related by its measured gap, and were 0.45 eV off for electrons and 0.53 for holes (root mean square), with the largest misses on wide gaps. Their differences between two substrates under one metal beat predicting none, though for electrons only narrowly without the gaps of over 5 eV, but those between two metals on one substrate didn't: they were 0.44 eV off against 0.38, though 70% of those measured at 0.2 eV or more had the right sign. The works were compared with those of 62 pairs, mostly from liquid drops on ceramics or glass and then raised by 28% (the median by which the solid metals' calculated surface energies exceed their liquids' measured surface tensions), and were 0.76 J/m² too high on average, most of all on nitrides, SiC and diamond, and their differences were worse than predicting none (1.04 against 0.54 J/m²). The dipole is unchecked. Where two metals' barriers were calculated to differ by 0.65 eV or more, the measured difference was typically a third of that, so a ranking of metals is the calculation's, and may not hold in real contacts. The 25 electron barriers that were calculated at 0.6 eV or less, with 1.5 eV or more for holes, were 0.5 eV too low on average. About a fifth of the library was added after this comparison: most of its magnets, ordered alloys and semimetals, every crystal of over 24 atoms, and those with Pr, Nd or a noble gas. Eleven electron barriers with those metals, seven of them Cr's, were then 0.77 eV off, or 0.43 without Cr on BN, which was 2.2 eV too low. Three more were stopped unfinished.", "properties": {"electron barrier": {"bar": "missed, with an error in a change of substrate of 0.63 eV, against a bar of 0.40 and 1.31 for predicting no change", "least_change_taken_as_resolved": "0.65 eV"}, "hole barrier": {"bar": "missed, with an error in a change of substrate of 0.80 eV, against a bar of 0.40 and 1.71 for predicting no change", "least_change_taken_as_resolved": "0.8 eV"}}, "failed": {"a barrier's change between two metals on one substrate": "an error of 0.44 eV, against a bar of 0.40 and 0.38 for predicting no change", "work of separation": "an error in a change of 1.04 J/m², against a bar of 0.45 and 0.54 for predicting no change"}}, "known_limit": "Against measurements of liquid metals on crystals with a gap, this method's works of separation did worse than predicting no change. They are those of ideal, clean faces, and can be many times the measured ones, above all on diamond, SiC and nitrides. Our DFT code often warns that a k-mesh, which is shifted off Γ, lacks the crystal's symmetry. For 107 bulk crystals with that warning, the HSE06 gaps were within 0.1 eV of VASP's. Its effect on the slabs is untested.", "warnings": ["Nothing tests how far the two crystals would react in time, or whether this interface could be grown. Other faces, endings or oxygen contents can give very different values."], "substrate": {"formula": "CuAlS2", "space_group": "I-42d", "lattice_lengths_A": [5.277, 5.277, 10.446], "face": "(110)", "cells_in_the_ending": 1, "outer_planes_before_relaxing": "CuAlS₂, CuAlS₂ at 1.9 Å", "on_the_relaxed_bare_face": "each element's outermost atom lies at a depth of 0.0 Å for S, 0.9 Å for Cu and 0.9 Å for Al", "hse06_gap_eV": 3.14, "r2scan_rvv10_gap_without_spin_orbit_coupling_eV": 2.24, "spin_orbit_coupling_included": true, "bare_ionisation_energy_eV": 6.41, "bare_electron_affinity_eV": 3.28}, "film": {"formula": "Pd7Se2", "space_group": "P2_1/c", "lattice_lengths_A": [5.568, 5.364, 9.458], "face": "(001)", "cells_in_the_ending": 1, "outer_planes_before_relaxing": "Pd, Pd at 0.7 Å, PdSe at 1.3 Å, Pd at 2.0 Å", "on_the_relaxed_bare_face": "each element's outermost atom lies at a depth of 0.0 Å for Se and 0.2 Å for Pd", "note": "The lattice lengths are the unstrained crystal's, and the bare levels the strained film's.", "bare_work_function_eV": 4.96}, "fit": "4 cells of Pd₇Se₂(001) on 3 of CuAlS₂(110), with [010] along [001], in 116.9 Å² and 228 atoms; the film is strained by +0.5% and −2.6% in the plane and +1.9% along its normal", "values": {"electron_barrier_eV": 1.97, "hole_barrier_eV": 1.16, "work_of_separation_J_per_m2": 1.27, "shortest_distance_across_A": 2.32, "interface_dipole_eV": -0.29}, "standard_errors": {}, "definitions": {"electron_barrier_eV": "The substrate's conduction edge less the Fermi level.", "hole_barrier_eV": "The Fermi level less the substrate's valence edge.", "work_of_separation_J_per_m2": "The energy to part the interface into two relaxed slabs, with the film still strained.", "shortest_distance_across_A": "The shortest distance between an atom of the substrate and one of the film.", "interface_dipole_eV": "How far joining raises the film's levels against the substrate's, from where a common vacuum level puts them."}, "search": ["the learned potential PET-MAD, with D3's dispersion, relaxed 64 placings of 2 pairs of endings, and has a work of separation of 1.31 J/m² for this one", "CuAlS₂ ends, before relaxing and in one cell of its face, in CuAlS₂, CuAlS₂ at 1.9 Å", "Pd₇Se₂ ends, before relaxing and in one cell of its face, in Pd, Pd at 0.7 Å, PdSe at 1.3 Å, Pd at 2.0 Å"], "other_endings": ["in the same DFT with Pd₇Se₂ ending in Pd, PdSe at 0.6 Å, Pd at 1.3 Å, Pd at 2.1 Å, which ranks 0.15 J/m² behind: electron barrier 2.08 eV, hole barrier 1.05 eV, dipole −0.26 eV and work of separation 1.12 J/m², with a bare work function of 5.10 eV for Pd₇Se₂ and Pd–S nearest across (its joined cell's furthest atom, of Pd, moved 0.95 Å; less sure, for a slab that may have changed form)"], "bonding": "shortest distance across 2.32 Å (Pd–S, the film's atom first); contacts within 1.17 times their covalent radii and 0.7 Å of both atoms' shortest: Pd–S 6.8 per nm² at 2.32–2.60 Å, Pd–Al 4.3 per nm² at 2.44–2.73 Å, Se–Cu 1.7 per nm² at 2.45–2.56 Å, Se–Al 1.7 per nm² at 2.49–2.63 Å, Pd–Cu 5.1 per nm² at 2.60–3.12 Å", "structure": {"cell_A": [[-8.5, 6.073, 0.0], [-2.258, -12.145, 0.0], [0.0, 0.0, 46.08]], "symbols": "S Cu Al S S Cu Al S S Cu Al S S Cu Al S S Cu Al S S Cu Al S S Cu Al S S Cu Al S S Cu Al S S Cu Al S S Cu Al S S Cu Al S S Cu Al S S Cu Al S S Cu Al S S Cu Al S S Cu Al S S Cu Al S S Cu Al S S Cu Al S S Cu Al S S Cu Al S S Cu Al S S Cu Al S S Cu Al S S Cu Al S S Cu Al S S Cu Al S S Cu Al S S Cu Al S Pd Se Pd Pd Pd Pd Se Pd Pd Pd Se Pd Pd Pd Pd Se Pd Pd Pd Se Pd Pd Pd Pd Se Pd Pd Pd Se Pd Pd Pd Pd Se Pd Pd Pd Se Pd Pd Pd Pd Se Pd Pd Pd Se Pd Pd Pd Pd Se Pd Pd Pd Se Pd Pd Pd Pd Se Pd Pd Pd Se Pd Pd Pd Pd Se Pd Pd Pd Se Pd Pd Pd Pd Se Pd Pd Pd Se Pd Pd Pd Pd Se Pd Pd Pd Se Pd Pd Pd Pd Se Pd Pd Pd Se Pd Pd Pd Pd Se Pd Pd", "substrate_atoms": 120, "positions_from_the_learned_potential_A": [[-5.34, -0.74, 6.93], [-1.47, -5.9, 7.84], [-7.75, 3.42, 7.85], [-1.12, -3.72, 7.3], [-4.3, -3.89, 9.11], [-6.22, -0.24, 8.95], [-2.21, -3.05, 9.13], [-2.08, -0.79, 9.2], [-1.13, -3.8, 11.0], [-7.46, 3.02, 10.96], [-9.6, 0.01, 11.0], [-5.32, -0.75, 11.03], [-2.13, -0.74, 12.85], [-2.17, -3.04, 12.87], [-6.42, 0.0, 12.87], [-4.33, -3.82, 12.89], [-5.37, -0.78, 14.71], [-1.13, -6.07, 14.74], [-7.46, 3.04, 14.74], [-1.09, -3.78, 14.76], [-4.3, -3.78, 16.58], [-6.42, 0.0, 16.6], [-2.17, -3.04, 16.6], [-2.16, -0.78, 16.63], [-1.12, -3.82, 18.44], [-7.46, 3.04, 18.47], [-1.13, -6.07, 18.47], [-5.34, -0.74, 18.49], [-2.14, -0.76, 20.32], [-2.15, -3.06, 20.36], [-6.4, -0.01, 20.36], [-4.33, -3.79, 20.37], [-5.4, -0.77, 22.26], [-9.54, -0.03, 22.25], [-7.53, 3.02, 22.12], [-1.13, -3.82, 22.25], [-4.25, -3.76, 24.12], [-4.35, -6.04, 23.87], [-2.01, -3.04, 24.26], [-2.11, -0.79, 24.0], [-9.68, -6.82, 6.93], [-3.55, 0.17, 7.84], [-3.59, -8.72, 7.85], [-5.46, -9.79, 7.3], [-6.38, 2.18, 9.11], [-8.3, 5.83, 8.95], [-4.29, 3.02, 9.13], [-6.42, -6.86, 9.2], [-3.21, 2.27, 11.0], [-3.3, -9.12, 10.96], [-3.19, 0.01, 11.0], [-9.66, -6.82, 11.03], [-6.47, -6.81, 12.85], [-4.25, 3.04, 12.87], [-0.0, 0.0, 12.87], [-6.41, 2.26, 12.89], [-7.45, 5.29, 14.71], [-3.21, 0.0, 14.74], [-3.3, -9.11, 14.74], [-5.43, -9.85, 14.76], [-6.38, 2.3, 16.58], [-0.0, 0.0, 16.6], [-4.25, 3.04, 16.6], [-6.5, -6.85, 16.63], [-3.2, 2.26, 18.44], [-3.3, -9.11, 18.47], [-3.21, 0.0, 18.47], [-9.68, -6.81, 18.49], [-6.44, -6.85, 20.26], [-4.23, 2.99, 20.37], [-2.27, -12.14, 20.32], [-6.4, 2.25, 20.33], [-7.42, 5.29, 22.13], [-3.26, 0.02, 22.17], [-3.31, -9.09, 22.14], [-5.43, -9.85, 22.29], [-6.39, 2.27, 23.91], [-6.49, -0.03, 24.28], [-6.55, -8.97, 24.07], [-6.46, -6.77, 23.87], [-3.26, -6.82, 6.93], [-7.89, -5.9, 7.84], [-5.67, -2.65, 7.85], [-7.54, -3.72, 7.3], [-2.22, -9.96, 9.11], [-4.14, -6.31, 8.95], [-8.63, -3.05, 9.13], [-8.5, -0.79, 9.2], [-7.55, -3.8, 11.0], [-5.38, -3.05, 10.96], [-7.52, -6.06, 11.0], [-3.24, -6.82, 11.03], [-8.55, -0.74, 12.85], [-8.59, -3.04, 12.87], [-4.34, -6.07, 12.87], [-2.25, -9.89, 12.89], [-3.29, -6.85, 14.71], [-7.55, -6.07, 14.74], [-5.38, -3.04, 14.74], [-7.51, -3.78, 14.76], [-2.22, -9.85, 16.58], [-4.34, -6.07, 16.6], [-8.59, -3.04, 16.6], [-8.58, -0.78, 16.63], [-7.54, -3.82, 18.44], [-5.38, -3.04, 18.47], [-7.55, -6.07, 18.47], [-3.26, -6.81, 18.49], [-8.54, -0.75, 20.31], [-8.57, -3.05, 20.34], [-4.33, -6.04, 20.32], [-2.24, -9.88, 20.31], [-3.21, -6.84, 22.11], [-7.56, -6.02, 22.05], [-5.34, -3.04, 22.26], [-7.48, -3.74, 22.22], [-2.16, -9.87, 23.88], [-2.29, -12.1, 23.92], [-8.5, -3.09, 24.17], [-8.65, -0.81, 24.17], [-6.71, 4.47, 38.44], [-7.11, 2.13, 39.15], [-5.07, 2.28, 37.9], [-3.77, -8.04, 37.75], [-6.39, -7.15, 37.27], [-6.8, 3.44, 35.95], [-5.46, -9.28, 36.42], [-5.26, 1.05, 35.45], [-3.47, -9.16, 34.94], [-6.7, -8.6, 34.33], [-6.6, 2.09, 33.75], [-3.08, 1.38, 33.44], [-4.59, -7.54, 32.91], [-7.16, -6.63, 32.11], [-5.36, 2.72, 31.59], [-5.18, -9.36, 31.26], [-3.68, 0.37, 30.78], [-5.34, -7.11, 30.1], [-8.0, -7.42, 29.58], [-6.61, 2.44, 28.88], [-4.14, 2.46, 28.73], [-4.7, -0.38, 28.14], [-6.22, -7.13, 27.28], [-6.54, 3.99, 26.98], [-5.2, -9.08, 26.17], [-5.08, 1.76, 26.11], [-3.95, -0.75, 25.41], [-5.72, -3.12, 38.44], [-6.11, -5.46, 39.15], [-4.07, -5.31, 37.9], [-9.02, 2.58, 37.75], [-3.14, -2.6, 37.27], [-5.8, -4.16, 35.95], [-2.2, -4.73, 36.42], [-4.27, -6.54, 35.45], [-8.71, 1.47, 34.94], [-3.44, -4.05, 34.33], [-5.61, -5.5, 33.75], [-2.09, -6.21, 33.44], [-1.33, -2.99, 32.91], [-3.9, -2.08, 32.11], [-4.36, -4.87, 31.59], [-1.93, -4.81, 31.26], [-2.65, -7.3, 30.73], [-2.12, -2.67, 30.15], [-4.82, -2.82, 29.46], [-5.7, -5.06, 28.63], [-3.25, -5.11, 28.94], [-3.75, -8.08, 28.13], [-2.98, -2.52, 27.38], [-5.3, -3.73, 26.49], [-1.89, -4.51, 26.4], [-3.89, -5.98, 26.42], [-3.04, -8.27, 25.36], [-2.46, 1.43, 38.44], [-2.86, -0.91, 39.15], [-0.82, -0.75, 37.9], [-8.02, -5.01, 37.75], [-2.14, -10.19, 37.27], [-2.55, 0.4, 35.95], [-9.71, -6.24, 36.42], [-1.01, -1.99, 35.45], [-7.72, -6.12, 34.94], [-2.45, -11.64, 34.33], [-2.35, -0.95, 33.75], [-7.33, 4.42, 33.44], [-8.84, -4.51, 32.91], [-2.91, -9.67, 32.11], [-1.11, -0.32, 31.59], [-9.43, -6.33, 31.26], [-7.94, 3.4, 30.76], [-9.59, -4.08, 30.1], [-3.75, -10.41, 29.55], [-2.35, -0.61, 28.91], [-8.39, 5.52, 28.69], [-8.94, 2.68, 28.11], [-1.98, -10.11, 27.27], [-2.29, 0.9, 27.01], [-9.55, -6.02, 26.14], [-0.89, -1.32, 26.08], [-8.24, 2.3, 25.4], [-1.47, -6.16, 38.44], [-1.86, -8.5, 39.15], [-8.32, -2.27, 37.9], [-4.77, -0.45, 37.75], [-7.39, 0.44, 37.27], [-1.55, -7.19, 35.95], [-6.45, -1.69, 36.42], [-8.52, -3.51, 35.45], [-4.46, -1.57, 34.94], [-7.69, -1.01, 34.33], [-9.86, -2.46, 33.75], [-6.34, -3.17, 33.44], [-5.58, 0.05, 32.91], [-8.15, 0.96, 32.11], [-8.61, -1.83, 31.59], [-6.18, -1.77, 31.26], [-6.9, -4.27, 30.71], [-6.35, 0.41, 30.17], [-9.08, 0.26, 29.47], [-9.9, -2.02, 28.67], [-7.44, -1.99, 28.99], [-8.08, -5.17, 28.13], [-7.24, 0.53, 27.38], [-9.49, -0.78, 26.45], [-6.11, -1.35, 26.35], [-8.02, -2.99, 26.54], [-7.35, -5.3, 25.43]], "relaxed_positions_A": [[-5.34, -0.74, 6.93], [-1.47, -5.9, 7.84], [-7.75, 3.42, 7.85], [-1.12, -3.72, 7.3], [-4.3, -3.89, 9.11], [-6.22, -0.24, 8.95], [-2.21, -3.05, 9.13], [-2.08, -0.79, 9.2], [-1.13, -3.8, 11.0], [-7.46, 3.02, 10.96], [-9.6, 0.01, 11.0], [-5.32, -0.75, 11.03], [-2.13, -0.74, 12.85], [-2.17, -3.04, 12.87], [-6.42, 0.0, 12.87], [-4.33, -3.82, 12.89], [-5.37, -0.78, 14.71], [-1.13, -6.07, 14.74], [-7.46, 3.04, 14.74], [-1.09, -3.78, 14.76], [-4.3, -3.78, 16.58], [-6.42, 0.0, 16.6], [-2.17, -3.04, 16.6], [-2.16, -0.78, 16.63], [-1.12, -3.82, 18.44], [-7.46, 3.04, 18.47], [-1.13, -6.07, 18.47], [-5.34, -0.74, 18.49], [-2.14, -0.75, 20.31], [-2.17, -3.05, 20.35], [-6.41, -0.02, 20.36], [-4.34, -3.79, 20.38], [-5.41, -0.76, 22.27], [-9.54, -0.05, 22.28], [-7.53, 3.01, 22.12], [-1.14, -3.82, 22.24], [-4.24, -3.76, 24.13], [-4.43, -6.02, 23.86], [-1.98, -3.04, 24.25], [-2.17, -0.79, 24.0], [-9.68, -6.82, 6.93], [-3.55, 0.17, 7.84], [-3.59, -8.72, 7.85], [-5.46, -9.79, 7.3], [-6.38, 2.18, 9.11], [-8.3, 5.83, 8.95], [-4.29, 3.02, 9.13], [-6.42, -6.86, 9.2], [-3.21, 2.27, 11.0], [-3.3, -9.12, 10.96], [-3.19, 0.01, 11.0], [-9.66, -6.82, 11.03], [-6.47, -6.81, 12.85], [-4.25, 3.04, 12.87], [0.0, 0.0, 12.87], [-6.41, 2.26, 12.89], [-7.45, 5.29, 14.71], [-3.21, 0.0, 14.74], [-3.3, -9.11, 14.74], [-5.43, -9.85, 14.76], [-6.38, 2.3, 16.58], [0.0, 0.0, 16.6], [-4.25, 3.04, 16.6], [-6.5, -6.85, 16.63], [-3.2, 2.26, 18.44], [-3.3, -9.11, 18.47], [-3.21, 0.0, 18.47], [-9.68, -6.81, 18.49], [-6.44, -6.84, 20.26], [-4.23, 3.0, 20.36], [-2.27, -12.14, 20.32], [-6.4, 2.24, 20.33], [-7.43, 5.28, 22.14], [-3.27, 0.03, 22.14], [-3.32, -9.09, 22.15], [-5.45, -9.84, 22.29], [-6.4, 2.27, 23.94], [-6.51, 0.02, 24.39], [-6.54, -9.0, 24.11], [-6.51, -6.79, 23.88], [-3.26, -6.82, 6.93], [-7.89, -5.9, 7.84], [-5.67, -2.65, 7.85], [-7.54, -3.72, 7.3], [-2.22, -9.96, 9.11], [-4.14, -6.31, 8.95], [-8.63, -3.05, 9.13], [-8.5, -0.79, 9.2], [-7.55, -3.8, 11.0], [-5.38, -3.05, 10.96], [-7.52, -6.06, 11.0], [-3.24, -6.82, 11.03], [-8.55, -0.74, 12.85], [-8.59, -3.04, 12.87], [-4.34, -6.07, 12.87], [-2.25, -9.89, 12.89], [-3.29, -6.85, 14.71], [-7.55, -6.07, 14.74], [-5.38, -3.04, 14.74], [-7.51, -3.78, 14.76], [-2.22, -9.85, 16.58], [-4.34, -6.07, 16.6], [-8.59, -3.04, 16.6], [-8.58, -0.78, 16.63], [-7.54, -3.82, 18.44], [-5.38, -3.04, 18.47], [-7.55, -6.07, 18.47], [-3.26, -6.81, 18.49], [-8.55, -0.74, 20.32], [-8.58, -3.04, 20.34], [-4.33, -6.04, 20.32], [-2.25, -9.88, 20.32], [-3.23, -6.83, 22.13], [-7.56, -6.02, 22.06], [-5.35, -3.02, 22.27], [-7.49, -3.73, 22.23], [-2.17, -9.89, 23.88], [-2.34, -12.14, 23.93], [-8.5, -3.13, 24.21], [-8.68, -0.84, 24.21], [-6.7, 4.46, 38.46], [-7.09, 2.12, 39.18], [-5.05, 2.28, 37.93], [-3.76, -8.05, 37.78], [-6.37, -7.16, 37.3], [-6.78, 3.43, 35.98], [-5.44, -9.29, 36.45], [-5.25, 1.04, 35.48], [-3.45, -9.17, 34.97], [-6.68, -8.61, 34.36], [-6.59, 2.08, 33.78], [-3.07, 1.37, 33.47], [-4.57, -7.55, 32.94], [-7.14, -6.64, 32.14], [-5.35, 2.71, 31.61], [-5.17, -9.37, 31.29], [-3.67, 0.37, 30.8], [-5.34, -7.12, 30.1], [-8.0, -7.39, 29.6], [-6.6, 2.45, 28.95], [-4.17, 2.49, 28.74], [-4.71, -0.41, 28.19], [-6.19, -7.13, 27.25], [-6.55, 3.99, 27.04], [-5.13, -9.07, 26.16], [-5.06, 1.79, 26.12], [-3.93, -0.75, 25.51], [-5.7, -3.13, 38.46], [-6.1, -5.47, 39.18], [-4.06, -5.31, 37.93], [-9.0, 2.58, 37.78], [-3.12, -2.61, 37.3], [-5.79, -4.16, 35.98], [-2.19, -4.73, 36.45], [-4.25, -6.55, 35.48], [-8.7, 1.46, 34.97], [-3.43, -4.05, 34.36], [-5.59, -5.51, 33.78], [-2.07, -6.22, 33.47], [-1.32, -2.99, 32.94], [-3.89, -2.08, 32.14], [-4.35, -4.88, 31.61], [-1.91, -4.81, 31.29], [-2.65, -7.3, 30.76], [-2.13, -2.7, 30.17], [-4.83, -2.84, 29.51], [-5.71, -5.04, 28.64], [-3.28, -5.15, 28.94], [-3.71, -8.05, 28.12], [-3.01, -2.56, 27.43], [-5.3, -3.79, 26.41], [-1.85, -4.48, 26.45], [-3.85, -5.98, 26.4], [-2.99, -8.26, 25.36], [-2.45, 1.42, 38.46], [-2.84, -0.92, 39.18], [-0.8, -0.76, 37.93], [-8.01, -5.01, 37.78], [-2.12, -10.2, 37.3], [-2.53, 0.39, 35.98], [-9.69, -6.25, 36.45], [-1.0, -2.0, 35.48], [-7.7, -6.13, 34.97], [-2.43, -11.64, 34.36], [-2.34, -0.95, 33.78], [-7.32, 4.41, 33.47], [-8.82, -4.51, 32.94], [-2.89, -9.67, 32.14], [-1.1, -0.32, 31.61], [-9.42, -6.33, 31.29], [-7.94, 3.41, 30.8], [-9.6, -4.14, 30.11], [-3.76, -10.36, 29.57], [-2.35, -0.62, 28.97], [-8.41, 5.55, 28.66], [-8.91, 2.7, 28.16], [-1.97, -10.1, 27.24], [-2.33, 0.94, 27.11], [-9.6, -6.05, 26.17], [-0.97, -1.29, 26.09], [-8.22, 2.33, 25.45], [-1.45, -6.17, 38.46], [-1.85, -8.51, 39.18], [-8.31, -2.28, 37.93], [-4.75, -0.46, 37.78], [-7.37, 0.43, 37.3], [-1.54, -7.2, 35.98], [-6.44, -1.7, 36.45], [-8.5, -3.52, 35.48], [-4.45, -1.58, 34.97], [-7.68, -1.02, 34.36], [-9.84, -2.47, 33.78], [-6.32, -3.18, 33.47], [-5.57, 0.04, 32.94], [-8.14, 0.95, 32.14], [-8.6, -1.84, 31.61], [-6.16, -1.78, 31.29], [-6.91, -4.28, 30.72], [-6.37, 0.4, 30.19], [-9.12, 0.27, 29.45], [-9.89, -2.06, 28.75], [-7.44, -1.96, 29.01], [-8.07, -5.18, 28.11], [-7.22, 0.55, 27.39], [-9.49, -0.76, 26.5], [-6.1, -1.36, 26.38], [-8.01, -2.98, 26.59], [-7.41, -5.29, 25.41]], "largest_force_eV_per_A": 0.025}, "run_times": ["structure search with the learned potential PET-MAD and D3 (228 atoms): 712 s on 16 vCPUs (AMD EPYC).", "r²SCAN+rVV10 potentials and edges of a bulk crystal in our DFT code (8 atoms): 6 s on 16 vCPUs (AMD EPYC).", "HSE06 band edges of a bulk crystal in our DFT code (8 atoms): 15 s on 16 vCPUs (AMD EPYC).", "r²SCAN+rVV10 relaxation of a slab in our DFT code, 5 runs (108 to 228 atoms): 149 to 1,329 s each on 16 vCPUs (Intel Xeon).", "r²SCAN+rVV10 single point of a slab in our DFT code, 2 runs (228 atoms): 645 to 1,130 s each on 60 vCPUs (AMD EPYC, Intel Xeon).", "r²SCAN+rVV10 single point of a slab in our DFT code, 3 runs (108 to 120 atoms): 177 to 876 s each on 16 vCPUs (Intel Xeon)."]}